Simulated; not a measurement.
{"material": "R-3 CaSnO₃(01-12) on Fm-3m SrO(100)", "family": "junctions of semiconductors and insulators", "design": {"substrate": "SrO", "film": "CaSnO3 R-3", "fit": 1}, "method": "One abrupt interface between two stoichiometric slabs in vacuum, at 0 K, with the film strained to the substrate. Indices are on the axes of each space group's standard setting. Each crystal was relaxed beforehand in r²SCAN+rVV10 in VASP. The learned potential PET-MAD ranked its faces and endings, and with D3 chose the arrangement, and but for magnetic metals and some other magnets set the film's thinning and inner displacements and each slab's far face, which DFT holds as they are. r²SCAN+rVV10 in our DFT code (PAW, 480 eV, dipole correction) relaxed up to 6 Å on each side of the interface, and the same atoms of each slab alone, for up to three pairs of endings. The values are those of the pair with the highest work of separation less the cost of its two cuts, which is the potential's less what the bare slabs gain in DFT. Band edges are those of the unstrained bulk crystals in HSE06, plus any spin–orbit shift from r²SCAN in VASP, lined up by the atoms' potentials in each slab's middle, and followed to the interface along any field there.", "check_against_measurements": {"summary": "The valence offsets were compared with published measurements on 103 pairs, whatever face was measured, and the conduction offsets on 40, many of them derived from measured gaps. They were 0.91 and 0.93 eV off (root mean square). Half of the valence offsets were within 0.38 eV, but 19 missed by over 1 eV, and the worst by 3.9 eV. Sorted afterwards, those with a face that is said to be made neutral by a partly filled plane, or with a warning of a field, did no better than predicting no change, and those with a gap of over 6 eV were about 1.2 eV off. The work and the dipole are unchecked. About a fifth of the library was added after this comparison: most of its magnets, ordered alloys and semimetals, every crystal of over 24 atoms, and those with Pr, Nd or a noble gas.", "properties": {"valence offset": {"bar": "missed, with a mean error in a change of 0.92 eV, against a bar of 0.35 and 1.76 for predicting no change", "least_change_taken_as_resolved": "0.95 eV"}, "conduction offset": {"bar": "missed, with a mean error in a change of 0.70 eV, against a bar of 0.35 and 1.42 for predicting no change", "least_change_taken_as_resolved": "0.95 eV"}}}, "known_limit": "Our DFT code often warns that a k-mesh, which is shifted off Γ, lacks the crystal's symmetry. For 107 bulk crystals with that warning, the HSE06 gaps were within 0.1 eV of VASP's. Its effect on the slabs is untested.", "warnings": ["Nothing tests how far the two crystals would react in time, or whether this interface could be grown. Other faces, endings or oxygen contents can give very different values."], "substrate": {"formula": "SrO", "space_group": "Fm-3m", "lattice_lengths_A": [5.149, 5.149, 5.149], "face": "(100)", "cells_in_the_ending": 1, "outer_planes_before_relaxing": "SrO, SrO at 2.6 Å", "on_the_relaxed_bare_face": "each element's outermost atom lies at a depth of 0.0 Å for Sr and 0.1 Å for O", "hse06_gap_eV": 4.77, "r2scan_rvv10_gap_without_spin_orbit_coupling_eV": 3.75, "spin_orbit_coupling_included": true, "bare_ionisation_energy_eV": 4.81, "bare_electron_affinity_eV": 0.04}, "film": {"formula": "CaSnO3", "space_group": "R-3", "lattice_lengths_A": [5.504, 5.504, 15.254], "face": "(01-12)", "cells_in_the_ending": 1, "outer_planes_before_relaxing": "O₂, CaSn at 0.5 Å, O₂ at 1.3 Å, CaSnO at 2.2 Å", "on_the_relaxed_bare_face": "each element's outermost atom lies at a depth of 0.0 Å for O, 0.3 Å for Ca and 0.7 Å for Sn", "note": "The lattice lengths are the unstrained crystal's, and the bare levels the strained film's.", "hse06_gap_eV": 4.8, "r2scan_rvv10_gap_without_spin_orbit_coupling_eV": 3.74, "spin_orbit_coupling_included": true, "bare_ionisation_energy_eV": 7.03, "bare_electron_affinity_eV": 2.23}, "fit": "2 cells of CaSnO₃(01-12) on 5 of SrO(100), with [2-201] along [01-3], in 66.3 Å² and 170 atoms; the film is strained by +4.6% and −4.0% in the plane and −0.4% along its normal", "values": {"valence_offset_eV": -1.03, "conduction_offset_eV": -1.0, "work_of_separation_J_per_m2": 0.9, "shortest_distance_across_A": 2.08, "interface_dipole_eV": 1.19, "alignment": "staggered (type II), with the lower conduction edge in CaSnO₃ and the higher valence edge in SrO"}, "standard_errors": {}, "definitions": {"valence_offset_eV": "The film's valence edge less the substrate's.", "conduction_offset_eV": "The film's conduction edge less the substrate's.", "work_of_separation_J_per_m2": "The energy to part the interface into two relaxed slabs, with the film still strained.", "shortest_distance_across_A": "The shortest distance between an atom of the substrate and one of the film.", "interface_dipole_eV": "How far joining raises the film's levels against the substrate's, from where a common vacuum level puts them."}, "search": ["the learned potential PET-MAD, with D3's dispersion, relaxed 32 placings, and has a work of separation of 0.93 J/m² for this one", "SrO ends, before relaxing and in one cell of its face, in SrO, SrO at 2.6 Å", "CaSnO₃ ends, before relaxing and in one cell of its face, in O₂, CaSn at 0.5 Å, O₂ at 1.3 Å, CaSnO at 2.2 Å"], "other_endings": [], "bonding": "shortest distance across 2.08 Å (Sn–O, the film's atom first); contacts within 1.17 times their covalent radii and 0.7 Å of both atoms' shortest: Sn–O 1.5 per nm² at 2.08 Å, Ca–O 3.0 per nm² at 2.42–2.53 Å, O–Sr 7.5 per nm² at 2.50–3.04 Å, Ca–Sr 1.5 per nm² at 3.13 Å", "structure": {"cell_A": [[3.641, 7.282, 0.0], [-7.282, 3.641, 0.0], [0.0, 0.0, 50.4]], "symbols": "Sr O Sr O Sr O Sr O Sr O Sr O Sr O Sr O Sr O Sr O Sr O Sr O Sr O Sr O Sr O Sr O Sr O Sr O Sr O Sr O Sr O Sr O Sr O Sr O Sr O Sr O Sr O Sr O Sr O Sr O Sr O Sr O Sr O Sr O Sr O O O Ca Sn O O Sn Ca O O O O Ca Sn O O Sn Ca O O O O Ca Sn O O Sn Ca O O O O Ca Sn O O Sn Ca O O O O Ca Sn O O Sn Ca O O O O Ca Sn O O Sn Ca O O O O Ca Sn O O Sn Ca O O O O Ca Sn O O Sn Ca O O O O Ca Sn O O Sn Ca O O O O Ca Sn O O Sn Ca O O", "substrate_atoms": 70, "positions_from_the_learned_potential_A": [[-3.64, 3.64, 7.09], [-1.82, 5.46, 7.16], [-1.82, 5.46, 9.64], [-3.64, 3.64, 9.64], [-3.64, 3.64, 12.22], [-1.82, 5.46, 12.22], [-1.82, 5.46, 14.79], [-3.64, 3.64, 14.79], [-3.64, 3.64, 17.37], [-1.82, 5.46, 17.37], [-1.87, 5.46, 19.98], [-3.69, 3.58, 19.89], [-3.72, 3.48, 22.41], [-2.06, 5.27, 22.57], [-3.64, 7.28, 7.09], [-1.82, 9.1, 7.16], [-1.82, 9.1, 9.64], [-3.64, 7.28, 9.64], [-3.64, 7.28, 12.22], [-1.82, 9.1, 12.22], [-1.82, 9.1, 14.79], [-3.64, 7.28, 14.79], [-3.64, 7.28, 17.37], [-1.82, 9.1, 17.37], [-1.84, 9.07, 19.91], [-3.61, 7.31, 19.94], [-3.74, 7.19, 22.68], [-1.71, 8.7, 23.06], [3.64, 7.28, 7.09], [-5.46, 5.46, 7.16], [-5.46, 5.46, 9.64], [-0.0, 0.0, 9.64], [0.0, 0.0, 12.22], [-5.46, 5.46, 12.22], [-5.46, 5.46, 14.79], [0.0, 0.0, 14.79], [0.0, 0.0, 17.37], [-5.46, 5.46, 17.37], [-5.47, 5.48, 19.9], [-7.22, 3.62, 19.91], [0.08, 0.31, 22.79], [-5.55, 5.54, 22.26], [-0.0, 3.64, 7.09], [1.82, 5.46, 7.16], [1.82, 5.46, 9.64], [-0.0, 3.64, 9.64], [-0.0, 3.64, 12.22], [1.82, 5.46, 12.22], [1.82, 5.46, 14.79], [-0.0, 3.64, 14.79], [-0.0, 3.64, 17.37], [1.82, 5.46, 17.37], [1.9, 5.49, 20.02], [-0.0, 3.73, 19.92], [-0.09, 3.7, 22.41], [2.13, 5.67, 22.6], [-0.0, 7.28, 7.09], [-1.82, 1.82, 7.16], [-1.82, 1.82, 9.64], [-0.0, 7.28, 9.64], [-0.0, 7.28, 12.22], [-1.82, 1.82, 12.22], [-1.82, 1.82, 14.79], [-0.0, 7.28, 14.79], [-0.0, 7.28, 17.37], [-1.82, 1.82, 17.37], [-1.8, 1.78, 19.92], [-0.02, 7.26, 20.02], [0.14, 7.14, 22.6], [-1.75, 1.88, 22.3], [-2.56, 1.6, 43.31], [0.96, 5.7, 43.04], [-0.6, 7.39, 43.04], [-2.54, 3.45, 42.66], [-1.8, 5.31, 42.29], [-2.34, 8.49, 41.98], [0.1, 4.86, 41.31], [-1.66, 0.96, 41.19], [-3.33, 2.81, 40.86], [0.08, 6.91, 40.75], [-0.62, 4.7, 39.38], [-2.62, 6.96, 39.1], [-4.22, 8.75, 38.9], [-0.56, 6.73, 38.81], [0.12, 8.54, 38.14], [1.36, 6.23, 37.93], [2.04, 8.05, 37.27], [0.26, 4.21, 37.13], [-1.37, 6.0, 36.97], [-3.38, 8.27, 36.72], [1.36, 7.89, 35.34], [1.17, 4.7, 35.08], [-0.46, 6.5, 34.92], [-4.06, 8.11, 34.78], [-1.56, 4.47, 34.12], [-2.14, 7.62, 33.91], [-1.46, 9.44, 33.25], [2.22, 7.42, 33.1], [-3.05, 1.93, 32.95], [0.4, 6.02, 32.69], [-0.32, 3.82, 31.31], [-2.33, 6.09, 31.05], [-2.13, 2.43, 30.9], [-0.27, 5.86, 30.76], [0.4, 7.68, 30.09], [1.65, 5.37, 29.88], [2.35, 7.17, 29.23], [-1.27, 8.83, 29.13], [-1.1, 5.12, 28.94], [-3.04, 7.44, 28.67], [1.72, 6.9, 27.28], [-0.42, 9.11, 27.06], [-0.28, 5.84, 26.98], [-3.71, 7.31, 26.75], [-1.36, 3.44, 26.28], [-1.91, 6.86, 25.76], [-1.22, 8.74, 25.09], [2.12, 5.99, 25.0], [0.73, 7.94, 24.95], [0.17, 4.86, 24.7], [-4.38, 7.06, 43.31], [-4.5, 3.88, 43.04], [-6.06, 5.57, 43.04], [-4.36, 8.91, 42.66], [-3.62, 10.77, 42.29], [-0.52, 3.03, 41.98], [-5.36, 3.04, 41.31], [-3.48, 6.42, 41.19], [2.13, 4.63, 40.86], [-5.38, 5.09, 40.75], [-2.44, 10.16, 39.38], [-0.8, 1.49, 39.1], [-2.4, 3.29, 38.9], [-6.02, 4.91, 38.81], [-5.35, 6.72, 38.14], [-4.1, 4.41, 37.93], [-3.42, 6.23, 37.27], [-1.56, 9.67, 37.13], [-6.83, 4.18, 36.97], [-1.56, 2.81, 36.72], [-4.1, 6.07, 35.34], [-4.29, 2.88, 35.08], [-5.92, 4.68, 34.92], [-2.24, 2.65, 34.78], [-3.38, 9.93, 34.12], [-0.31, 2.16, 33.91], [0.36, 3.98, 33.25], [-3.24, 5.6, 33.1], [-4.87, 7.39, 32.95], [-5.06, 4.2, 32.69], [-2.14, 9.29, 31.31], [-0.51, 0.63, 31.05], [-3.96, 7.89, 30.9], [-5.73, 4.04, 30.76], [-5.06, 5.86, 30.09], [-3.81, 3.55, 29.88], [-3.15, 5.38, 29.23], [0.48, 3.32, 29.13], [-6.51, 3.33, 28.91], [-1.28, 1.86, 28.61], [-3.79, 5.28, 27.28], [1.48, 3.98, 27.19], [-5.56, 3.81, 26.8], [-2.04, 1.59, 26.67], [-3.13, 9.16, 25.94], [-0.02, 1.23, 25.6], [0.61, 3.13, 25.58], [-2.62, 4.84, 25.0], [-4.68, 6.76, 24.98], [-4.41, 3.42, 24.81]], "relaxed_positions_A": [[-3.64, 3.64, 7.09], [-1.82, 5.46, 7.16], [-1.82, 5.46, 9.64], [-3.64, 3.64, 9.64], [-3.64, 3.64, 12.22], [-1.82, 5.46, 12.22], [-1.82, 5.46, 14.79], [-3.64, 3.64, 14.79], [-3.64, 3.64, 17.37], [-1.82, 5.46, 17.37], [-1.87, 5.46, 19.97], [-3.69, 3.58, 19.9], [-3.73, 3.48, 22.42], [-2.07, 5.27, 22.58], [-3.64, 7.28, 7.09], [-1.82, 9.1, 7.16], [-1.82, 9.1, 9.64], [-3.64, 7.28, 9.64], [-3.64, 7.28, 12.22], [-1.82, 9.1, 12.22], [-1.82, 9.1, 14.79], [-3.64, 7.28, 14.79], [-3.64, 7.28, 17.37], [-1.82, 9.1, 17.37], [-1.84, 9.07, 19.9], [-3.62, 7.31, 19.94], [-3.74, 7.19, 22.66], [-1.71, 8.71, 23.07], [3.64, 7.28, 7.09], [-5.46, 5.46, 7.16], [-5.46, 5.46, 9.64], [-0.0, 0.0, 9.64], [0.0, 0.0, 12.22], [-5.46, 5.46, 12.22], [-5.46, 5.46, 14.79], [0.0, 0.0, 14.79], [0.0, 0.0, 17.37], [-5.46, 5.46, 17.37], [-5.47, 5.48, 19.9], [-7.22, 3.62, 19.95], [0.07, 0.3, 22.71], [-5.56, 5.56, 22.26], [-0.0, 3.64, 7.09], [1.82, 5.46, 7.16], [1.82, 5.46, 9.64], [-0.0, 3.64, 9.64], [0.0, 3.64, 12.22], [1.82, 5.46, 12.22], [1.82, 5.46, 14.79], [0.0, 3.64, 14.79], [0.0, 3.64, 17.37], [1.82, 5.46, 17.37], [1.89, 5.49, 20.0], [-0.01, 3.73, 19.92], [-0.08, 3.7, 22.41], [2.11, 5.67, 22.59], [-0.0, 7.28, 7.09], [-1.82, 1.82, 7.16], [-1.82, 1.82, 9.64], [-0.0, 7.28, 9.64], [0.0, 7.28, 12.22], [-1.82, 1.82, 12.22], [-1.82, 1.82, 14.79], [0.0, 7.28, 14.79], [0.0, 7.28, 17.37], [-1.82, 1.82, 17.37], [-1.8, 1.79, 19.91], [-0.03, 7.26, 20.02], [0.13, 7.13, 22.6], [-1.76, 1.88, 22.29], [-2.56, 1.6, 43.31], [0.96, 5.71, 43.03], [-0.59, 7.4, 43.04], [-2.54, 3.45, 42.66], [-1.8, 5.31, 42.28], [-2.34, 8.49, 41.98], [0.1, 4.87, 41.3], [-1.66, 0.96, 41.18], [-3.33, 2.82, 40.86], [0.08, 6.91, 40.74], [-0.62, 4.7, 39.37], [-2.62, 6.96, 39.1], [-4.22, 8.76, 38.89], [-0.56, 6.74, 38.81], [0.12, 8.55, 38.13], [1.37, 6.24, 37.93], [2.04, 8.06, 37.27], [0.26, 4.21, 37.12], [-1.37, 6.01, 36.97], [-3.38, 8.28, 36.71], [1.36, 7.9, 35.33], [1.17, 4.71, 35.07], [-0.46, 6.5, 34.92], [-4.05, 8.12, 34.77], [-1.56, 4.48, 34.11], [-2.13, 7.63, 33.9], [-1.46, 9.45, 33.24], [2.23, 7.42, 33.1], [-3.04, 1.94, 32.94], [0.41, 6.02, 32.69], [-0.31, 3.83, 31.3], [-2.32, 6.1, 31.05], [-2.13, 2.43, 30.89], [-0.27, 5.87, 30.75], [0.41, 7.69, 30.08], [1.65, 5.38, 29.88], [2.36, 7.17, 29.22], [-1.26, 8.84, 29.11], [-1.1, 5.13, 28.94], [-3.05, 7.44, 28.67], [1.72, 6.91, 27.28], [-0.41, 9.11, 27.05], [-0.27, 5.83, 26.96], [-3.71, 7.32, 26.75], [-1.35, 3.44, 26.26], [-1.9, 6.87, 25.77], [-1.21, 8.74, 25.09], [2.14, 6.0, 24.99], [0.73, 7.93, 24.95], [0.19, 4.86, 24.7], [-4.38, 7.06, 43.31], [-4.5, 3.89, 43.03], [-6.05, 5.58, 43.04], [-4.36, 8.91, 42.66], [-3.62, 10.77, 42.28], [-0.52, 3.03, 41.98], [-5.36, 3.05, 41.3], [-3.48, 6.42, 41.18], [2.13, 4.64, 40.86], [-5.38, 5.09, 40.74], [-2.44, 10.17, 39.37], [-0.79, 1.5, 39.1], [-2.4, 3.3, 38.89], [-6.02, 4.92, 38.81], [-5.34, 6.73, 38.13], [-4.1, 4.42, 37.93], [-3.42, 6.24, 37.27], [-1.56, 9.67, 37.12], [-6.83, 4.19, 36.97], [-1.56, 2.81, 36.71], [-4.1, 6.08, 35.33], [-4.29, 2.89, 35.07], [-5.92, 4.68, 34.92], [-2.23, 2.66, 34.77], [-3.38, 9.94, 34.11], [-0.31, 2.17, 33.9], [0.36, 3.99, 33.24], [-3.24, 5.6, 33.1], [-4.86, 7.4, 32.94], [-5.05, 4.2, 32.69], [-2.13, 9.29, 31.3], [-0.5, 0.64, 31.05], [-3.95, 7.89, 30.89], [-5.73, 4.05, 30.75], [-5.06, 5.87, 30.08], [-3.81, 3.56, 29.88], [-3.15, 5.38, 29.22], [0.49, 3.32, 29.12], [-6.51, 3.34, 28.91], [-1.27, 1.86, 28.6], [-3.79, 5.28, 27.27], [1.48, 3.97, 27.19], [-5.55, 3.82, 26.79], [-2.04, 1.59, 26.65], [-3.13, 9.16, 25.95], [-0.01, 1.23, 25.61], [0.62, 3.13, 25.57], [-2.62, 4.85, 25.0], [-4.67, 6.79, 24.97], [-4.4, 3.42, 24.82]], "largest_force_eV_per_A": 0.013}, "run_times": ["structure search with the learned potential PET-MAD and D3 (170 atoms): 389 s on 16 vCPUs (Intel Xeon).", "r²SCAN+rVV10 potentials and edges of a bulk crystal in our DFT code, 2 runs (2 to 10 atoms): 6 s each on 16 vCPUs (AMD EPYC, Intel Xeon).", "HSE06 band edges of a bulk crystal in our DFT code, 2 runs (2 to 10 atoms): 6 to 25 s each on 16 vCPUs (Intel Xeon).", "r²SCAN+rVV10 relaxation of a slab in our DFT code, 3 runs (70 to 170 atoms): 30 to 376 s each on 16 vCPUs (AMD EPYC, Intel Xeon).", "r²SCAN+rVV10 single point of a slab in our DFT code, 3 runs (70 to 170 atoms): 36 to 710 s each on 16 vCPUs (AMD EPYC, Intel Xeon)."]}